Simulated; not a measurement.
{"series": "Adsorption of SiCl4 on bixbyite Y₂O₃(111)", "what_changes": "how the surface is ended", "about": "These values are gathered from the members' own records, and the series may have further members that aren't given here. A pair of members is compared in the methods that have both. The methods disagree on it if two put it in opposite orders, each by more than any stated margin, and it's otherwise too close to tell if one is within that margin. Signs are counted likewise. A percentage is null where the mean size is within the margin. Agreement between methods doesn't show that they're right.", "quantities": [{"quantity": "adsorption energy, in eV", "methods_and_checks": ["Plane-wave PAW DFT, with one adsorbate in a periodic slab's cell. A learned potential proposed the poses, r²SCAN+rVV10 relaxed the best, and the other functionals took its lowest structure, which they relaxed again on metals and left as it was elsewhere, so another form may be lower in them. Each value is for the lowest structure found in which the adsorbate stays whole, counted from the clean slab and the free adsorbate, and is negative for binding. A member that reacted in every start, or in effect in its lowest structure, is missing. Reactions weren't searched for and no barrier was calculated, so a member with no remark on a lower product may be only metastable too. Members can also differ in their cell, as each one's coverage shows, and unlike surfaces in their slab's thickness and in how fully they're ended."], "members": [{"member": "bare bixbyite Y₂O₃(111)", "note": "0.5 per nm²; Cl bonded to the surface's Y at 3.07 Å; the search also met a lower product of a reaction, at -4.10 eV in r²SCAN+rVV10; its class is unchecked against measurements", "r²SCAN+rVV10": -0.77, "rev-vdW-DF2": -0.64, "RPBE-D3": -0.56, "HSE06-D3": -0.96, "ωB97M-V": -0.81}, {"member": "fluorinated bixbyite Y₂O₃(111), with 3.1 bridging F per nm²", "note": "0.5 per nm²; Si bonded to the surface's O at 1.64 Å; the search also met a lower product of a reaction, at -3.27 eV in r²SCAN+rVV10; its class is unchecked against measurements", "r²SCAN+rVV10": -1.72, "rev-vdW-DF2": -1.36, "RPBE-D3": -0.99, "HSE06-D3": -1.93, "ωB97M-V": -1.79}, {"member": "fluorinated bixbyite Y₂O₃(111), with 9.3 F per nm²", "note": "0.5 per nm²; Cl bonded to the surface's Y at 2.74 Å, with 1 Si–Cl bond much stretched; its class is unchecked against measurements; its own record has a doubt", "r²SCAN+rVV10": -1.89, "rev-vdW-DF2": -1.5, "RPBE-D3": -1.06, "HSE06-D3": -2.06, "ωB97M-V": -1.98}, {"member": "hydroxylated bixbyite Y₂O₃(111), with 3.1 bridging OH per nm²", "note": "0.5 per nm²; Si bonded to the surface's O at 1.63 Å, hydrogen-bonded; the search also met a lower product of a reaction, at -4.20 eV in r²SCAN+rVV10; its class is unchecked against measurements", "r²SCAN+rVV10": -2.07, "rev-vdW-DF2": -1.8, "RPBE-D3": -1.63, "HSE06-D3": -2.38, "ωB97M-V": -2.11}], "agreement": {"margin": 0.05, "all methods": {"on_each_member's_sign": {"agree": 4, "disagree": 0}, "on_each_pair's_order": {"agree": 6, "disagree": 0}}, "rev-vdW-DF2 against r²SCAN+rVV10": {"on_each_member's_sign": {"agree": 4, "disagree": 0}, "on_each_pair's_order": {"agree": 6, "disagree": 0}, "mean_difference": 0.287, "mean_absolute_difference_as_percent_of_the_mean_size": 17.8, "mean_absolute_difference_in_changes_between_members_as_percent_of_their_mean_size": 21.4}, "RPBE-D3 against r²SCAN+rVV10": {"on_each_member's_sign": {"agree": 4, "disagree": 0}, "on_each_pair's_order": {"agree": 6, "disagree": 0}, "mean_difference": 0.552, "mean_absolute_difference_as_percent_of_the_mean_size": 34.3, "mean_absolute_difference_in_changes_between_members_as_percent_of_their_mean_size": 52.8}, "HSE06-D3 against r²SCAN+rVV10": {"on_each_member's_sign": {"agree": 4, "disagree": 0}, "on_each_pair's_order": {"agree": 6, "disagree": 0}, "mean_difference": -0.22, "mean_absolute_difference_as_percent_of_the_mean_size": 13.6, "mean_absolute_difference_in_changes_between_members_as_percent_of_their_mean_size": 10.8}, "ωB97M-V against r²SCAN+rVV10": {"on_each_member's_sign": {"agree": 4, "disagree": 0}, "on_each_pair's_order": {"agree": 6, "disagree": 0}, "mean_difference": -0.06, "mean_absolute_difference_as_percent_of_the_mean_size": 3.7, "mean_absolute_difference_in_changes_between_members_as_percent_of_their_mean_size": 4.4}}}]}